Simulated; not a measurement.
{"formula": "Eu2MgReO6", "space_group": "P2_1/c", "property": "orbital make-up of the electronic states", "method": {"name": "r²SCAN, with Löwdin's projections of the states", "program": "our DFT code", "known_error": "In our tests on 61 crystals, our DFT code and VASP agreed within 0.05 eV on a centre and 1 point on a share nine times in ten, but another choice of orbitals often changes a share by 10 to 60% of itself, and typically moves a centre by 0.1 eV, or by 0.3 for an early metal's d and 0.7 for a metal's p."}, "notes": ["Our DFT code projects the states on free atoms' orbitals, made orthogonal by Löwdin's method, and our own script averages over energy, so counts and shares are approximate.", "A shell's centre is the mean energy of the middle 80% of its filled states, over all its element's atoms, and its marks are the means around their 10% and 90% points. Its count includes its share of the bonds, so a formally empty shell has one too.", "What a shell has below the lowest energy that is counted, as in the 2s bands of N, O and F, is left out, so its count can be short.", "Energies are from the Fermi level, and states are counted down to −12 eV. A shell may have gaps between its marks, so its centre is a mean and needn't be a level. Weight in a distant band can pull a mark far out, and the centre too.", "Densities of states are of both spins, and are converged to about 5%, except beside narrow peaks and in dips. Those at the Fermi level are averaged over about 0.1 eV, so beside a steep edge they take in its tail.", "The rest of the states lies in shells that aren't named, such as most elements' outer s, or in no orbital, as between the atoms. Most metals' empty p shells aren't projected on, so their neighbours' counts and shares take in part of that weight.", "The d shell of Eu is wide enough to take in part of the neighbours' states, so its weight in the filled states and at the Fermi level can be too high.", "These states are calculated without spin–orbit coupling, which would split Eu 4f and Re 5d.", "The remaining notes are on the crystal's structure and ground state.", "r²SCAN can make the volume of a compound of divalent Eu 5% too small.", "The magnetic orders were compared without spin–orbit coupling, which is strong on Re, and can change which is lowest.", "r²SCAN can give a metal moments that are too large, or that the real one lacks, and can choose the wrong order."], "caution": "The crystal's structure or ground state is in some doubt; see the notes after the results.", "values": {"filled_shells": {"Eu 5d": {"electrons_per_atom": 1.0, "centre_eV": -5.11, "lower_mark_eV": -7.2, "upper_mark_eV": -2.6}, "Eu 4f": {"electrons_per_atom": 6.6, "centre_eV": -0.53, "lower_mark_eV": -0.8, "upper_mark_eV": -0.2}, "Re 5d": {"electrons_per_atom": 4.3, "centre_eV": -5.31, "lower_mark_eV": -7.4, "upper_mark_eV": -0.3}, "O 2p": {"electrons_per_atom": 5.0, "centre_eV": -4.72, "lower_mark_eV": -7.1, "upper_mark_eV": -3.2}}, "states_at_the_fermi_level_per_eV_per_atom": 0.72, "mean_states_per_eV_per_atom_in_ranges_from_the_fermi_level": {"−1.5 to 0 eV": 1.0, "−0.3 to 0 eV": 0.97, "0 to 0.3 eV": 0.57, "0 to 1.5 eV": 0.3}, "shares_at_the_fermi_level_percent": {"Eu 4f": 68, "Re 5d": 16, "O 2p": 13, "Eu 5d": 2, "the rest": 2}, "states_at_the_fermi_level_per_eV_per_atom_of_its_element": {"Eu 5d": 0.054, "Eu 4f": 2.43, "Re 5d": 1.13, "O 2p": 0.15}}, "structure": {"cell": {"a": 5.515, "b": 5.591, "c": 9.588, "beta": 125.27}, "sites": [["Eu", "4e", 0.2426, 0.0387, 0.7497], ["Mg", "2a", 0, 0, 0], ["Re", "2d", 0.5, 0, 0.5], ["O", "4e", 0.1802, 0.2024, 0.4619], ["O", "4e", 0.256, 0.715, 0.4593], ["O", "4e", 0.3318, 0.0189, 0.2563]], "relaxed_in": "r²SCAN", "starting_structure": "a guess, made by putting other elements into another crystal's structure, and relaxing or resizing it with learned potentials"}, "ground_state": {"method": "r²SCAN", "program": "our DFT code", "energy_above_hull_meV_per_atom": 0, "magnetic_order": "ferromagnetic"}, "notes_on_the_results": {"notes": ["Within 1.5 eV of the Fermi level the density of states, per eV and atom and averaged over about 0.1 eV, is highest (2.24) at −0.45 eV. It stays above half of that from −0.83 to −0.23 eV. Unaveraged, it is under 0.002, as in a gap or a very light band, from about −2.82 to −1.12 eV.", "The remaining notes are on the crystal's structure and ground state.", "Learned potentials relaxed some other structures of this formula and put them higher, and DFT didn't calculate them, so one may still be lower.", "r²SCAN puts europium's filled 4f states too high, which often closes a gap, and then makes its magnetic order unreliable. In that functional the crystal's electrons nearly fill whole bands, so the real one may well be a semiconductor."]}, "run_times": {"this_property": ["Our DFT code, r²SCAN single point with density of states (20 atoms, 245 k-points, 1,296-point k-mesh for the density of states, spin-polarised): 2.2 min on 16 vCPUs (AMD EPYC)."]}}